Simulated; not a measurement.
{"title": "Diffusion of He through Ti₂AlC, as an interstitial", "series": ["He in conducting carbides, between the sites", "Light impurities in Ti₂AlC, between the sites"], "method": "Plane-wave PAW DFT in VASP 6.6.1, in a neutral periodic cell of the ideal crystal, of fixed size, with no spin–orbit coupling. The supercells have no spin, though PBEsol tested the guest's main structures for a moment. The learned potentials PET-MAD-S 1.6 and PET-OMAD-S 1.0 proposed structures and shaped the optimiser's steps, and give none of the values. r²SCAN relaxed them with quicker settings: a coarse 2×2×2 k-mesh, a smearing of 0.2 eV, a cutoff of 400 eV, and softer PAW datasets, some with fewer semicore shells. Those also gave the guest's force constants, by central differences with the host held still. Its final energies are single points at 500 eV, with the recommended or harder datasets, on a 5×5×4 mesh in the coarse mesh's density (Harris's energy), extrapolated from a smearing of 0.1 eV to none. For those each structure was given any symmetry that it had within 0.1 Å, and stretched to those datasets' lattice, which was relaxed at 800 eV. r²SCAN+rVV10, PBEsol and RPBE gave single points at those structures on the coarse mesh, stretched to each one's own lattice (for r²SCAN+rVV10 only to first order, by the pressure), and take r²SCAN's correction for the mesh and its force constants. Each relaxed its own gases and elements.", "search": "Between them the potentials found 19 forms and tried 74 paths. r²SCAN's runs on those that could matter numbered 12 for single points, 1 for relaxations and 3 for searches for saddles. Each new saddle that converged was followed down to its ends. Twenty random cases were searched again, harder and from another seed but with the same potentials. They gave no path that was over 0.02 eV (1%) lower. The guest may push out a host atom that stays near, but the crystal has no other defect. In a real film, grain boundaries are often much faster than the lattice.", "definitions": "A migration barrier is the highest saddle of the lowest path found on which the guest can travel without end in those directions, over its lowest form. Directions are on the conventional cell's three axes. The diffusivity is a lone interstitial's, from harmonic transition-state theory for each hop found, summed over the crystal's network of them. It counts only the guest's own vibrations, and leaves out the host's, tunnelling, recrossing, expansion, melting and changes of phase. The theory fails where a barrier is under a few kT, and an error of 0.1 eV is 0.75 decades at 400 °C. The activation energy and D₀ are those of the tangent to ln D against 1/kT. The permeability is the interstitials' steady flux times a film's thickness, with 1 bar of each named gas on one side and no guest on the other. It assumes a dilute solution, surfaces in equilibrium with the gases, and that no compound of the guest forms, so under a reactive gas it's only a coefficient, to be scaled down to the guest's real activity. A relaxation volume is the defect's swelling of the crystal at a fixed shape: the rise in the cell's pressure times its volume, over the bulk modulus for an even scaling of the perfect crystal. A free crystal's can differ much where the crystal is anisotropic or its atoms shift under pressure, and a small one even in sign. The strain energy is roughly what the even swelling would release, and hasn't been taken off.", "known_errors": "We found no sound measurement for this sort of guest and host, so these values are unchecked. In tests, a still finer mesh moved barriers by up to 0.04 eV (3%) in eight cases, harder datasets at 600 eV by up to 0.01 eV (1%) in six, and a self-consistent density by as much in five. The fine mesh's own correction can be 0.2 eV (about 10%), so the path that the coarse one chose may not be quite the lowest. The cell's size wasn't tested. Relaxation volumes come from the coarse mesh, and were up to 12% off for five interstitials, and probably about 20% for copper's vacancy, though one doubtful test gave 50%. A hop that seemed to lie well under the highest had only one single point, which can miss its top.", "host": {"name": "Ti₂AlC", "structure": "layered MAX phase", "space_group": "P6_3/mmc (194)", "r²SCAN lattice constants, Å": [3.057, 3.057, 13.713], "r²SCAN bulk modulus, under a uniform stretch with no relaxation, GPa": 170, "supercell": "128 sites, about 12 Å or more from their images", "formation energy, eV per atom": {"r²SCAN": -0.82, "r²SCAN+rVV10": -0.82, "PBEsol": -0.76, "RPBE": -0.73}, "r²SCAN mean Bader charges, e": {"Ti": 1.42, "Al": -0.82, "C": -2.02}}, "traps": "In r²SCAN, the Al vacancy binds this guest by 1.81 eV. In r²SCAN, the C vacancy binds this guest by 0.17 eV. In r²SCAN, the Ti vacancy binds this guest by 1.85 eV. That vacancy isn't a plain one: when alone a host atom takes another element's site, and with the guest a host atom takes another element's site. Such traps lower the effective diffusivity, but not the steady permeation by interstitials.", "values": {"migration barrier within the (0 0 1) plane, eV": {"static": {"r²SCAN": 0.45, "r²SCAN+rVV10": 0.44, "PBEsol": 0.32, "RPBE": 0.41}, "with zero-point energies": {"r²SCAN": 0.45, "r²SCAN+rVV10": 0.44, "PBEsol": 0.32, "RPBE": 0.41}}, "migration barrier in all three dimensions, eV": {"static": {"r²SCAN": 3.98, "r²SCAN+rVV10": 3.97, "PBEsol": 3.77, "RPBE": 3.87}, "with zero-point energies": {"r²SCAN": 4.04, "r²SCAN+rVV10": 4.03, "PBEsol": 3.83, "RPBE": 3.93}}, "agreement": "r²SCAN, r²SCAN+rVV10, PBEsol and RPBE put the lowest static barrier from 0.32 to 0.45 eV, a spread of 29% of r²SCAN's value.", "diffusivity in the fastest direction": {"direction, in r²SCAN at 400 °C": "within the (0 0 1) plane", "log₁₀ D, with D in m²/s": {"100 °C": {"r²SCAN": -12.8, "r²SCAN+rVV10": -12.6, "PBEsol": -11.1, "RPBE": -12.2}, "400 °C": {"r²SCAN": -10.0, "r²SCAN+rVV10": -9.9, "PBEsol": -9.1, "RPBE": -9.7}, "800 °C": {"r²SCAN": -8.8, "r²SCAN+rVV10": -8.7, "PBEsol": -8.2, "RPBE": -8.6}}, "activation energy at 400 °C, eV": {"r²SCAN": 0.46, "r²SCAN+rVV10": 0.44, "PBEsol": 0.33, "RPBE": 0.42}, "log₁₀ D₀ at 400 °C, with D₀ in m²/s": {"r²SCAN": -6.6, "r²SCAN+rVV10": -6.6, "PBEsol": -6.6, "RPBE": -6.6}}, "diffusivity in the slowest direction": {"direction, in r²SCAN at 400 °C": "along [0 0 1]", "log₁₀ D, with D in m²/s": {"100 °C": {"r²SCAN": -60.2, "r²SCAN+rVV10": -60.1, "PBEsol": -57.3, "RPBE": -58.7}, "400 °C": {"r²SCAN": -36.0, "r²SCAN+rVV10": -35.9, "PBEsol": -34.4, "RPBE": -35.1}, "800 °C": {"r²SCAN": -24.8, "r²SCAN+rVV10": -24.7, "PBEsol": -23.8, "RPBE": -24.2}}, "activation energy at 400 °C, eV": {"r²SCAN": 4.02, "r²SCAN+rVV10": 4.01, "PBEsol": 3.81, "RPBE": 3.91}, "log₁₀ D₀ at 400 °C, with D₀ in m²/s": {"r²SCAN": -5.9, "r²SCAN+rVV10": -5.9, "PBEsol": -5.9, "RPBE": -5.9}}, "log₁₀ of the permeability in the fastest direction, in atoms m⁻¹ s⁻¹": {"under He": {"100 °C": {"r²SCAN": -23.7, "r²SCAN+rVV10": -23.4, "PBEsol": -21.1, "RPBE": -24.6}, "400 °C": {"r²SCAN": -6.0, "r²SCAN+rVV10": -5.8, "PBEsol": -4.5, "RPBE": -6.5}, "800 °C": {"r²SCAN": 2.3, "r²SCAN+rVV10": 2.4, "PBEsol": 3.2, "RPBE": 2.0}}}}, "the lowest form, in r²SCAN": {"form": "The guest lies 1.79 Å from the nearest site, which is one of Al.", "guest's nearest atoms' distances, Å": {"Ti": [1.99, 2.54], "Al": [2.34, 2.34, 2.34]}, "guest's Bader charge, e": -0.15, "guest's Bader volume, Å³": 5.8, "quanta of the guest's vibrations, meV": [42, 49, 49], "relaxation volume, Å³": 3.1, "strain energy of the fixed cell, eV": 0.0, "atoms around the guest (x y z from it, Å)": "Ti 0.00 0.00 1.99; Al -2.01 -1.16 -0.28; Al 2.01 -1.16 -0.28; Al 0.00 2.32 -0.28; Ti 0.00 0.00 -2.54; Al 0.00 -3.49 -0.27; Al -3.02 1.74 -0.27; Al 3.02 1.74 -0.27"}, "the highest saddle for travel within the (0 0 1) plane, in r²SCAN": {"on a hop in which": "the guest moves 1.98 Å", "form": "The guest lies 1.82 Å from the nearest site, which is one of Ti.", "guest's nearest atoms' distances, Å": {"Ti": [1.83], "Al": [2.21, 2.21]}, "guest's Bader charge, e": -0.19, "guest's Bader volume, Å³": 5.1, "quanta of the guest's vibrations across the path, meV": [60, 81], "relaxation volume, Å³": 3.1, "strain energy of the fixed cell, eV": 0.0, "atoms around the guest (x y z from it, Å)": "Ti 0.00 -1.27 -1.32; Al -1.93 -0.35 1.02; Al 1.93 -0.35 1.02; C 0.00 0.53 -2.44; Ti -1.57 1.43 -1.33; Ti 1.57 1.43 -1.33; Al 0.00 2.44 0.98; Al 0.00 -3.06 0.96; Ti 0.00 -1.25 3.20"}, "the highest saddle for travel in all three dimensions, in r²SCAN": {"on a hop in which": "the guest moves 6.86 Å", "form": "The guest lies 1.45 Å from the nearest site, which is one of Ti.", "guest's nearest atoms' distances, Å": {"Ti": [1.64, 1.64], "C": [1.76, 1.76]}, "guest's Bader charge, e": -0.13, "guest's Bader volume, Å³": 3.1, "quanta of the guest's vibrations across the path, meV": [120, 140], "relaxation volume, Å³": 5.4, "strain energy of the fixed cell, eV": 0.01, "atoms around the guest (x y z from it, Å)": "Ti 0.85 -0.49 -1.31; Ti -0.85 0.49 1.31; C -0.88 -1.53 0.00; C 0.88 1.53 0.00; Ti -2.32 -0.46 -1.14; Ti -0.76 2.24 -1.14; Ti 2.32 0.46 1.14; Ti 0.76 -2.24 1.14; C -2.27 1.31 0.00; C 2.27 -1.31 0.00; Ti -0.78 -3.14 -1.17; Ti 2.33 2.24 -1.17; Ti -2.33 -2.24 1.17; Ti 0.78 3.14 1.17"}, "path": {"about": "These hops can be repeated without end, with any steps between forms that differ by under 0.35 Å, which are taken to have no barrier and aren't listed. Energies here are r²SCAN's with the quicker settings, which can be 0.1 eV or more off, over form A, which is the lowest. A form with no energy wasn't fully relaxed in DFT, and its shape may be a learned potential's.", "forms": {"A": {"energy, eV": 0.0, "form": "The guest lies 1.79 Å from the nearest site, which is one of Al.", "guest's nearest atoms' distances, Å": {"Ti": [1.99, 2.54], "Al": [2.34, 2.34, 2.34]}}, "B": {"energy, eV": null, "form": "The guest lies 2.05 Å from the nearest site, which is one of Ti.", "guest's nearest atoms' distances, Å": {"Ti": [2.07, 2.08, 2.12], "C": [2.28], "Al": [2.38, 2.41, 2.41]}}}, "hops": [{"from": "A", "to": "B", "in which": "the guest moves 1.98 Å", "top, eV": 0.42}, {"from": "B", "to": "A", "in which": "the guest moves 1.98 Å", "top, eV": 0.42}]}, "run_times": ["a perfect crystal, relaxed in r²SCAN in VASP, 5 runs (1 to 8 atoms): 50 to 968 s each on 32 vCPUs (AMD EPYC).", "a perfect crystal, relaxed in PBEsol in VASP, 4 runs (1 to 8 atoms): 27 to 442 s each on 32 vCPUs (AMD EPYC).", "a perfect crystal, relaxed in RPBE in VASP, 4 runs (1 to 8 atoms): 27 to 431 s each on 32 vCPUs (AMD EPYC, Intel Xeon).", "a perfect crystal, relaxed in r²SCAN+rVV10 in VASP, 4 runs (1 to 8 atoms): 52 to 837 s each on 32 vCPUs (AMD EPYC).", "a reference gas, relaxed in r²SCAN in VASP, with its vibrations (1 atoms): 48 s on 16 vCPUs (AMD EPYC).", "a reference gas, relaxed in PBEsol in VASP, with its vibrations (1 atoms): 33 s on 16 vCPUs (AMD EPYC).", "a reference gas, relaxed in RPBE in VASP, with its vibrations (1 atoms): 43 s on 16 vCPUs (AMD EPYC).", "a reference gas, relaxed in r²SCAN+rVV10 in VASP, with its vibrations (1 atoms): 65 s on 16 vCPUs (AMD EPYC).", "single points in r²SCAN and r²SCAN+rVV10 in VASP, with Bader charges by critic2, and r²SCAN's levels on the fine mesh, 4 runs (128 to 129 atoms): 3,452 to 6,272 s each on 32 vCPUs (AMD EPYC).", "a PBEsol single point in VASP, on the coarse mesh, 4 runs (128 to 129 atoms): 693 to 1,145 s each on 16 vCPUs (AMD EPYC, Intel Xeon).", "a RPBE single point in VASP, on the coarse mesh, 4 runs (128 to 129 atoms): 1,043 to 1,253 s each on 16 vCPUs (AMD EPYC, Intel Xeon).", "a search for forms and paths with the learned potential PET-MAD-S 1.6, which only proposes structures (129 atoms): 620 s on 8 vCPUs (AMD EPYC).", "a search for forms and paths with the learned potential PET-OMAD-S 1.0, which only proposes structures (129 atoms): 635 s on 8 vCPUs (AMD EPYC).", "the choice of the next runs, with any further paths from the learned potential PET-MAD-S 1.6, 5 runs: 2 to 3 s each on 4 vCPUs (AMD EPYC, Intel Xeon).", "a r²SCAN single point in VASP, to screen a proposed structure, 12 runs (129 atoms): 597 to 1,290 s each on 16 vCPUs (AMD EPYC, Intel Xeon).", "a r²SCAN relaxation in VASP, with the guest's force constants (129 atoms): 1,408 s on 32 vCPUs (AMD EPYC).", "a r²SCAN search for a saddle in VASP, with the guest's force constants and a descent to its ends, 3 runs (129 atoms): 4,031 to 18,938 s each on 32 vCPUs (AMD EPYC, Intel Xeon).", "PBEsol single points in VASP, with and without spin, 2 runs (129 atoms): 1,722 to 1,899 s each on 16 vCPUs (AMD EPYC)."]}